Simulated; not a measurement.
{"property": "segregation of a dopant, solute or vacancy to a planar fault", "host": "Si", "host_structure": "diamond-cubic", "fault": "extrinsic stacking fault on (1 1 1)", "guest": "interstitial K, at a charge of +1", "series": ["Interstitials at the extrinsic stacking fault on (1 1 1) in diamond-cubic Si"], "definition": "A segregation energy is that of the cell with the guest at a site, less that with it at the reference, 15.3 Å from the fault's middle. A negative one means that the fault binds the guest. The cell has a uniform background of opposite charge, and no free carriers. The record is for this charge alone, which needn't be the stable one.", "method": "r²SCAN in VASP 6.6.1, with plane waves and PAW, in a fixed periodic cell of 240 sites, in which the faults lie 31 Å apart and the guest 13.3 Å from its images. The learned potential PET-MAD, which knows no charge, relaxed 17 starts, in the empty spheres and bonds near the fault and far from it. r²SCAN relaxed every atom from 12 starts, among them the potential's lowest forms, shaken and without symmetry. It took the PAW files Si and K_sv, and our own optimiser moved the atoms. Any Bader charges are critic2's, on VASP's grid, and any moments are within the PAW spheres. The plane waves had a cutoff of 350 eV, with Gaussian smearing of 0.01 eV, and energies are taken to zero width. The k-mesh was 2×2×1, shifted off Γ. Each final structure was run with and without spin, unless it had closed shells and a gap of over 0.4 eV, and the lower state kept. HSE06 and PBEsol repeated the main sites as single points on r²SCAN's structures, at 350 and 350 eV. The structures were scaled by 0.999 for PBEsol, which brings the pure host to that functional's own volume. HSE06 began from r²SCAN's spin, at the one k-point (¼, ¼, ¼) and with a coarser grid for the orbitals, and its energies add r²SCAN's change from those to its own mesh and grid. There is no spin–orbit coupling, and no vibration or temperature. Neighbours are listed out to 2.87 Å, or to 1.22 times the nearest one's distance if that is more. The clean fault's and the perfect crystal's values are from smaller cells, with their own meshes and cutoffs. VASP's warning BRMIX is harmless where it comes from starting a charged cell with neutral atoms' densities.", "known_errors": "No segregation energy has been checked against a measurement. Wider or longer cells moved ten guests' energies by 0.003 eV (3%) on average, and at most by 0.019. A search with about three times the starts, and harder shakes, changed one of 32 cases drawn at random by over 0.01 eV: an interstitial H, by 0.08. None of those guests had a lone pair. Any checks and tests that are quoted were made in another program, our DFT code, on like cells. On 33 cases in semiconductors, the two programs' segregation energies differed on average by 0.005 eV (2%) in r²SCAN and 0.004 (2%) in HSE06, and at most by 0.04 of 1.5 eV.", "segregation_energy_on_the_lowest_site_found_in_or_beside_the_fault_eV": {"r2SCAN": -1.603, "HSE06": -1.561, "PBEsol": -1.476}, "agreement": "The methods agree on the sign. They span 0.127, or 8% of their mean size.", "sites": [{"height_ang": 0.39, "segregation_energy_eV": {"r2SCAN": -0.003, "HSE06": 0.003, "PBEsol": 0.006}, "r2SCAN": {"neighbours_ang": "4 Si at 2.588, 4 Si at 2.836, 2 Si at 2.840", "bader_charge_e": 0.5, "gap_on_a_mesh_that_misses_the_band_edges_eV": 0.94}}, {"height_ang": -3.15, "segregation_energy_eV": {"r2SCAN": -1.603, "HSE06": -1.561, "PBEsol": -1.476}, "r2SCAN": {"neighbours_ang": "6 Si at 2.695, 6 Si at 3.018", "bader_charge_e": 0.6, "gap_on_a_mesh_that_misses_the_band_edges_eV": 0.92}}, {"height_ang": -5.91, "segregation_energy_eV": {"r2SCAN": -0.004}, "r2SCAN": {"neighbours_ang": "4 Si at 2.587, 6 Si at 2.838", "bader_charge_e": 0.5, "gap_on_a_mesh_that_misses_the_band_edges_eV": 0.87}}, {"height_ang": -14.54, "segregation_energy_eV": {"r2SCAN": 0.488}, "r2SCAN": {"neighbours_ang": "1 Si at 2.685, 1 Si at 2.690, 1 Si at 2.954, 1 Si at 2.971, 2 Si at 3.162", "moment_muB": 0.0, "gap_on_a_mesh_that_misses_the_band_edges_eV": 0.42}}, {"height_ang": -15.34, "role": "the reference", "stands_at_eV": 0.0, "r2SCAN": {"neighbours_ang": "4 Si at 2.587, 3 Si at 2.834, 3 Si at 2.841", "bader_charge_e": 0.5, "gap_on_a_mesh_that_misses_the_band_edges_eV": 0.8}}], "clean_fault_r2SCAN": {"energy_mJ_per_m2": 42.3, "expansion_along_the_normal_ang": 0.036, "volume_for_each_site_ang3": 20.15}, "perfect_crystal_r2SCAN": {"space_group": "Fd-3m (227)", "unstrained_cell_to_which_the_indices_refer": {"a_ang": 5.44, "b_ang": 5.44, "c_ang": 5.44, "alpha": 90.0, "beta": 90.0, "gamma": 90.0}, "bulk_modulus_at_fixed_shape_and_sites_GPa": 98, "unstrained_gap_on_its_own_denser_mesh_eV": 0.78}, "structures_r2SCAN": {"about": "The atoms are those nearest the guest, in Å from it, with z along the fault's normal.", "cell_ang": [[11.54, -6.663, 0.0], [0.0, 13.325, 0.0], [0.0, 0.0, 31.444]], "at_a_height_of_-3.15_ang": ["K 0.000 0.000 0.000", "Si 0.000 -2.388 1.247", "Si 0.000 -2.389 -1.248", "Si 2.069 1.195 -1.248", "Si 2.069 1.195 1.247", "Si -2.069 1.196 1.247", "Si -2.069 1.195 -1.248", "Si -1.955 -1.128 2.002", "Si -1.956 -1.128 -2.003", "Si 1.955 -1.129 -2.003", "Si 1.955 -1.128 2.002", "Si 0.000 2.259 -2.003", "Si 0.000 2.259 2.002"], "at_the_reference": ["K 0.000 0.000 0.000", "Si 0.000 2.434 0.873", "Si -2.109 -1.218 0.873", "Si 0.000 -0.001 -2.587", "Si 2.108 -1.218 0.873", "Si 0.000 2.316 -1.634", "Si 2.006 -1.158 -1.634", "Si -2.006 -1.158 -1.634", "Si 2.000 1.155 1.654", "Si 0.000 -2.310 1.654", "Si -2.000 1.155 1.655"]}, "run_times": ["r²SCAN relaxation of the perfect crystal, in VASP (2 atoms): 40 s on 16 vCPUs (AMD EPYC).", "r²SCAN relaxation of a fault, with single points of it and of the perfect crystal, in VASP (20 atoms): 206 s on 32 vCPUs (AMD EPYC).", "a search of a guest's sites and forms on the learned potential PET-MAD (240 atoms): 226 s on 16 vCPUs (AMD EPYC).", "r²SCAN runs of the wide cell without a guest, in VASP, 2 runs (240 atoms): 774 to 2,368 s each on 32 vCPUs (AMD EPYC).", "r²SCAN relaxation and single point of a guest at one site, in VASP, 12 runs (241 atoms): 1,985 to 12,857 s each on 32 vCPUs (AMD EPYC, Intel Xeon).", "HSE06 single points on r²SCAN's structures, in VASP, 3 runs (241 atoms): 1,406 to 2,765 s each on 32 vCPUs (AMD EPYC).", "PBEsol search for the perfect crystal's volume, in VASP (2 atoms): 10 s on 16 vCPUs (Intel Xeon).", "PBEsol single points on r²SCAN's structures, in VASP, 3 runs (241 atoms): 342 to 507 s each on 32 vCPUs (AMD EPYC)."]}